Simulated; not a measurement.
{"formula": "Al2TeO6", "space_group": "P4_2/mnm", "property": "infrared spectrum", "method": {"name": "r²SCAN, from the harmonic vibrations at Γ and the Born charges", "program": "dft", "known_error": "In our tests of r²SCAN on 200 measured infrared and Raman lines of 41 crystals, half of the frequencies were within 1.6% and nine in ten within 7%, soft ones worst, but no intensity was compared with a measurement."}, "notes": ["By symmetry, the optical modes are 4A1g + 2B1g + 4B2g + 6Eg, seen in Raman spectra alone; 4A2u + 8Eu, seen in infrared spectra alone; and A1u + 2A2g + 5B1u + B2u, seen in neither.", "Only a few kinds of bond are examined in naming a mode's motion, so it may also stretch others.", "The lines are at their harmonic, transverse frequencies. Stability away from Γ wasn't calculated. Intensities are areas, averaged over directions and for a mole of the formula as it's written. A relative one has the largest as 100, and is null where symmetry forbids the line. Brackets give the direction of the field that is absorbed. Only the main shares of the kinetic energy are given.", "The values leave out spin–orbit coupling.", "The remaining notes are on the crystal's structure and ground state.", "The gap in r²SCAN is typically 20 to 30% too narrow, by our tests."], "values": {"infrared_active_lines": 12, "strongest_line_cm-1": 541, "its_intensity_km_per_mol": 2448, "total_intensity_km_per_mol": 7209, "highest_polar_longitudinal_frequency_cm-1": 861, "lines": [{"frequency_cm-1": 154, "symmetry": "Eu (⊥ c)", "relative_intensity": 0, "raman_active": false, "kinetic_energy": "Te 76%"}, {"frequency_cm-1": 171, "symmetry": "B1g", "relative_intensity": null, "raman_active": true, "kinetic_energy": "O 100%"}, {"frequency_cm-1": 229, "symmetry": "B1u", "relative_intensity": null, "raman_active": false, "kinetic_energy": "Te 77%"}, {"frequency_cm-1": 257, "symmetry": "Eg", "relative_intensity": null, "raman_active": true, "kinetic_energy": "Al 72%, O 28%"}, {"frequency_cm-1": 266, "symmetry": "A2g", "relative_intensity": null, "raman_active": false, "kinetic_energy": "O 100%"}, {"frequency_cm-1": 304, "symmetry": "A1u", "relative_intensity": null, "raman_active": false, "kinetic_energy": "O 100%"}, {"frequency_cm-1": 316, "symmetry": "Eu (⊥ c)", "relative_intensity": 7, "raman_active": false, "kinetic_energy": "O 65%, Te 26%"}, {"frequency_cm-1": 350, "symmetry": "Eu (⊥ c)", "relative_intensity": 31, "raman_active": false, "kinetic_energy": "O 80%, Te 16%"}, {"frequency_cm-1": 351, "symmetry": "Eg", "relative_intensity": null, "raman_active": true, "kinetic_energy": "O 75%, Al 25%"}, {"frequency_cm-1": 358, "symmetry": "B1u", "relative_intensity": null, "raman_active": false, "kinetic_energy": "Al 62%, O 33%"}, {"frequency_cm-1": 381, "symmetry": "Eu (⊥ c)", "relative_intensity": 52, "raman_active": false, "kinetic_energy": "Al 65%, O 28%"}, {"frequency_cm-1": 386, "symmetry": "Eg", "relative_intensity": null, "raman_active": true, "kinetic_energy": "Al 84%, O 16%", "motion": "stretches Al–O"}, {"frequency_cm-1": 410, "symmetry": "B2u", "relative_intensity": null, "raman_active": false, "kinetic_energy": "O 100%"}, {"frequency_cm-1": 435, "symmetry": "B2g", "relative_intensity": null, "raman_active": true, "kinetic_energy": "Al 55%, O 45%"}, {"frequency_cm-1": 438, "symmetry": "A2u (∥ c)", "relative_intensity": 0, "raman_active": false, "kinetic_energy": "Te 47%, Al 37%, O 16%"}, {"frequency_cm-1": 441, "symmetry": "B1g", "relative_intensity": null, "raman_active": true, "kinetic_energy": "O 100%"}, {"frequency_cm-1": 454, "symmetry": "Eu (⊥ c)", "relative_intensity": 15, "raman_active": false, "kinetic_energy": "Al 75%", "motion": "stretches Al–O"}, {"frequency_cm-1": 476, "symmetry": "A2g", "relative_intensity": null, "raman_active": false, "kinetic_energy": "O 100%"}, {"frequency_cm-1": 492, "symmetry": "Eg", "relative_intensity": null, "raman_active": true, "kinetic_energy": "O 94%", "motion": "stretches Al–O"}, {"frequency_cm-1": 508, "symmetry": "A1g", "relative_intensity": null, "raman_active": true, "kinetic_energy": "Al 100%", "motion": "stretches Al–O"}, {"frequency_cm-1": 541, "symmetry": "A2u (∥ c)", "relative_intensity": 100, "raman_active": false, "kinetic_energy": "O 54%, Al 41%", "motion": "stretches Al–O"}, {"frequency_cm-1": 560, "symmetry": "Eg", "relative_intensity": null, "raman_active": true, "kinetic_energy": "O 89%", "motion": "stretches Al–O"}, {"frequency_cm-1": 571, "symmetry": "Eu (⊥ c)", "relative_intensity": 5, "raman_active": false, "kinetic_energy": "O 91%", "motion": "stretches Al–O"}, {"frequency_cm-1": 617, "symmetry": "B1u", "relative_intensity": null, "raman_active": false, "kinetic_energy": "O 89%", "motion": "stretches Al–O"}, {"frequency_cm-1": 621, "symmetry": "A2u (∥ c)", "relative_intensity": 0, "raman_active": false, "kinetic_energy": "O 97%", "motion": "stretches Al–O"}, {"frequency_cm-1": 623, "symmetry": "A1g", "relative_intensity": null, "raman_active": true, "kinetic_energy": "O 100%", "motion": "stretches Al–O"}, {"frequency_cm-1": 649, "symmetry": "Eu (⊥ c)", "relative_intensity": 16, "raman_active": false, "kinetic_energy": "O 92%", "motion": "stretches Te–O"}, {"frequency_cm-1": 674, "symmetry": "Eg", "relative_intensity": null, "raman_active": true, "kinetic_energy": "O 99%", "motion": "stretches Te–O"}, {"frequency_cm-1": 684, "symmetry": "B1u", "relative_intensity": null, "raman_active": false, "kinetic_energy": "O 84%", "motion": "stretches Al–O"}, {"frequency_cm-1": 690, "symmetry": "Eu (⊥ c)", "relative_intensity": 65, "raman_active": false, "kinetic_energy": "O 85%", "motion": "stretches Te–O"}, {"frequency_cm-1": 722, "symmetry": "A1g", "relative_intensity": null, "raman_active": true, "kinetic_energy": "O 100%", "motion": "stretches Te–O"}, {"frequency_cm-1": 722, "symmetry": "B2g", "relative_intensity": null, "raman_active": true, "kinetic_energy": "O 92%", "motion": "stretches Al–O"}, {"frequency_cm-1": 780, "symmetry": "B2g", "relative_intensity": null, "raman_active": true, "kinetic_energy": "O 64%, Al 36%", "motion": "stretches Al–O"}, {"frequency_cm-1": 785, "symmetry": "A2u (∥ c)", "relative_intensity": 2, "raman_active": false, "kinetic_energy": "O 98%", "motion": "stretches Al–O and Te–O"}, {"frequency_cm-1": 799, "symmetry": "B1u", "relative_intensity": null, "raman_active": false, "kinetic_energy": "O 81%", "motion": "stretches Te–O"}, {"frequency_cm-1": 807, "symmetry": "A1g", "relative_intensity": null, "raman_active": true, "kinetic_energy": "O 100%", "motion": "stretches Te–O and Al–O"}, {"frequency_cm-1": 829, "symmetry": "B2g", "relative_intensity": null, "raman_active": true, "kinetic_energy": "O 99%", "motion": "stretches Te–O and Al–O"}]}, "structure": {"cell": {"a": 4.455, "c": 8.724}, "sites": [["Al", "4e", 0, 0, 0.335], ["Te", "2a", 0, 0, 0], ["O", "4f", 0.3066, 0.3066, 0], ["O", "8j", 0.3038, 0.3038, 0.332]], "relaxed_in": "r²SCAN", "starting_structure": "a guess, made by putting other elements into another crystal's structure, and relaxing or resizing it with learned potentials"}, "ground_state": {"method": "r²SCAN", "program": "dft", "energy_above_hull_meV_per_atom": 0, "magnetic_order": "none"}, "notes_on_the_results": {"notes": ["The Born charges, as means over directions and each element's atoms, are 3.22 for Al, 5.12 for Te and −1.93 for O. A line's dipole needn't follow from the mean Born charges, since their principal values run from −2.87 to −1.32 for O."]}, "run_times": {"this_property": ["r²SCAN DFPT Γ-point phonons, permittivity and Born charges with their ground state (18 atoms, 75 k-points, further k-points of its own for the field's response): 21 s on 16 vCPUs (AMD EPYC)."]}}